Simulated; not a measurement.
{"property": "local vibrational modes of a defect", "host": "α-Al₂O₃", "formula": "Al2O3", "defect": "an interstitial Al", "symbol": "Al_i", "charge": "+1", "space_group_of_the_host": "R-3c", "series": ["Local modes of an interstitial atom in α-Al₂O₃", "Local modes of Al_i in α-Al₂O₃, by charge", "Local modes of Al_i(+1) across hosts"], "method": "Every value is calculated by DFT, and not measured, in the plane-wave PAW program VASP 6.6.1, and is in the meta-GGA r²SCAN unless it's under another method's name. The cell has 80 sites, on the lattice of r²SCAN in our DFT code, with one mean-value k-point, a cutoff of 500 eV and the PAW files Al and O_GW_new. Its charge has a uniform background, and its forces no correction for that. Each run began with a rough one in PBEsol, from neutral atoms, whose mismatch in charge can set off a BRMIX warning there. The form and spin that it starts from were the lowest at this charge in HSE06, in a search of many sites, shapes and spins in our DFT code, in which this charge is stable for some Fermi levels. That leaves out states whose carrier spreads into the host's bands. Such a search misses a lower form in about 4% of cases. r²SCAN relaxed that start, and moved the light atom (Al#1) by ±0.02 Å along three axes. The other force constants began as the perfect supercell's in r²SCAN, with guessed springs for new bonds. Those that a local mode needs were then calculated, by further moves along it, until at least 95% of it lay along calculated moves. That analysis is by our own code. To compare methods, the screened hybrid HSE06 and the GGAs PBEsol and RPBE were each set to relax the defect in that cell, and to move one light atom there along its stiffest axis. All keep that one lattice. Each method's own would change its values. There is no dispersion term, spin–orbit coupling, temperature or zero-point expansion of the lattice.", "lab_check": "For modes of heavier atoms, r²SCAN passed a check against 45 measured lines in semiconductors, with none in an oxide. It found no mode for one. Its harmonic values of the rest were 2.0% off on average and 9% at worst, and its changes between defects in one host were 8% off, with the right sign in 269 of the 270 that were over 3%. HSE06 was about 2% off, and PBEsol and RPBE 3 to 4% too low. Over both H and heavier atoms, 45 isotope shifts were 4.6% off. Most of the measured lines were read in abstracts, reviews and tables, and no mode in a gap of the host's bands was among them.", "known_error": "In 95 defects in oxides, nitrides and other crystals with wide gaps, a cell of about twice this size changed local modes by 0.5% on average and 2.6% at most, but for one that relaxed otherwise. A 2×2×2 k-mesh changed those of about 120 defects by 0.2% on average and 3% at most. Harder PAW files at 950 eV changed 115 defects' modes by 0.5% on average and 7% at most. Moving every atom changed three defects' by at most 0.2%. A mode near a band's edge can count as local in one cell and not in another, and one can be missed if it's weakly localised, above all in a gap, or if it lies mostly on a displaced neighbour. Under 1,000 cm⁻¹ HSE06's values, which come from its forces, are now and then rough. ", "definitions": "A local mode here lies outside the perfect crystal's phonon bands (over 1% above their top, or in a gap and 2.5% clear of them), and has at least 30% of its kinetic energy on the light atoms and their neighbours. The defect's other atoms may have modes of their own, which are given apart, and only where they were calculated and lie over 2% above the bands. The point group is that of the atoms within about 3 Å of the defect, to 0.05 Å. Modes that it makes degenerate are given as one, at their mean, since the cell's shape and its k-points can split them, and can lower the point group too. Wavenumbers are harmonic unless they're called anharmonic, and are for each element's commonest isotope. Whether a mode shows in infrared absorption or Raman scattering isn't calculated. A light atom's force constants and own wavenumbers are with every other atom held, along its three principal axes, and aren't lines of a spectrum. Its quartiles are those of the wavenumbers among which its kinetic energy along that axis is shared once all atoms move. Inside the host's bands these are rough, since they rest mostly on the perfect crystal's force constants, and are no sharp lines. A small v is a vacancy.", "structure_in_r²SCAN": {"shape": "One Al lies between the sites, with 6 O at 1.94 to 2.14 Å and 2 Al at 2.17 to 2.41 Å. Of the host's other atoms, these have drawn apart: Al–O from 1.86 to 2.43 Å, Al–O from 1.86 to 2.43 Å and Al–O from 1.86 to 2.43 Å.", "point_group": "C3", "atoms_Å": {"Al#1": "0.000 0.000 0.000", "O#2": "-1.510 -0.072 -1.220", "O#3": "0.700 1.344 -1.219", "O#4": "0.820 -1.277 -1.219", "O#5": "-1.084 1.661 0.777", "O#6": "-0.893 -1.777 0.779", "O#7": "1.992 0.106 0.781", "Al#8": "0.007 -0.002 2.174", "Al#9": "0.005 -0.003 -2.411"}, "largest_force_left_eV/Å": 0.009}, "electrons_in_r²SCAN": {"net_spin_μB": 0, "least_gap_within_one_spin_at_the_k_point_eV": 2.54, "energies_of_other_net_spins_above_it_unrelaxed_eV": {"2 μB": 2.87}}, "top_of_the_host's_phonon_bands_in_r²SCAN": "877 cm⁻¹, from the force constants of a perfect cell of 190 sites. Those lack the long-range field of the longest longitudinal optical waves, which may lie higher, or in a gap. Without that field a gap among the optical bands can also close, and a mode in it then isn't listed.", "local_modes": "In r²SCAN none was found about Al#1, whose motion is shared among the host's own modes, or only weakly localised.", "light_atoms_in_r²SCAN": [{"atom": "Al#1", "neighbours_Å": {"O#2": 1.943, "O#3": 1.945, "O#4": 1.946, "O#5": 2.13, "O#6": 2.136, "O#7": 2.142, "Al#8": 2.174, "Al#9": 2.411}, "principal_axes": [{"axis": "0.00 0.00 1.00", "force_constant_eV/Å²": 35.4, "own_wavenumber_cm⁻¹": 598, "quartiles_cm⁻¹": [200, 660, 780]}, {"axis": "0.81 0.59 0.00", "force_constant_eV/Å²": 9.88, "own_wavenumber_cm⁻¹": 316, "quartiles_cm⁻¹": [170, 220, 330]}, {"axis": "-0.59 0.81 0.00", "force_constant_eV/Å²": 9.83, "own_wavenumber_cm⁻¹": 315, "quartiles_cm⁻¹": [170, 220, 330]}]}], "own_wavenumber_of_Al#1_along_its_stiffest_axis": {"by_method_cm⁻¹": {"r²SCAN": 598, "HSE06": 598, "PBEsol": 581, "RPBE": 590}, "methods'_range_as_%_of_their_mean": 2.7}, "bonds_by_method_Å": {"mean from Al#1 to O#2, O#3 and O#4": {"r²SCAN": 1.945, "HSE06": 1.938, "PBEsol": 1.951, "RPBE": 1.952}}, "host_crystal": {"primitive_cell_Å": ["-4.7596 0.0000 0.0000", "2.3798 -4.1219 0.0000", "-2.3798 1.3740 4.3321"], "supercell_matrices": {"80 sites": [[-2, -2, 0], [-2, 0, 0], [0, 0, -2]]}}, "run_times": ["r²SCAN relaxation, force constants and local modes, in VASP, in the small cell (81 atoms): 1,081 s on 16 vCPUs (AMD EPYC).", "HSE06 relaxation and displacements, in VASP, in the small cell (81 atoms): 1,471 s on 16 vCPUs (AMD EPYC).", "PBEsol relaxation and displacements, in VASP, in the small cell (81 atoms): 240 s on 16 vCPUs (AMD EPYC).", "RPBE relaxation and displacements, in VASP, in the small cell (81 atoms): 248 s on 16 vCPUs (AMD EPYC).", "r²SCAN single point at another spin, in VASP, in the small cell (81 atoms): 118 s on 16 vCPUs (Intel Xeon)."]}